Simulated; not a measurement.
{"material": "Fm-3m Ac(100) on Pm-3m KHgF₃(100)", "family": "metals on semiconductors and insulators", "design": {"substrate": "KHgF3", "film": "Ac", "fit": 1}, "method": "Our DFT code. r²SCAN+rVV10 with PAW at 480 eV and a dipole correction, on two stoichiometric slabs that meet at one interface, in vacuum. A metal's slab is about 12 Å thick, and another's about 18 to 22 Å, or less in the densest crystals. The learned potential PET-MAD, with D3, thins the strained film, relaxes each slab's far face, and searches the placings of a few stored endings. It moves a magnetic metal, and some other magnets, only as a whole, and those thin as a usual metal does. For up to three pairs of endings, DFT then relaxes up to 6 Å on each side of the interface, with the rest of the film rigid, and the same atoms of each slab alone. The values are those of the pair with the highest work of separation less the cost of its two cuts, which is the potential's less what the bare slabs gain in DFT. Band edges are the unstrained bulk crystals' in HSE06, plus spin–orbit shifts from r²SCAN in VASP where an element is as heavy as Cu (in a magnet, only with Se, Br, Te or I). They are lined up by the atoms' potentials in each slab's middle, and followed to the interface along any field there. Where a metal's carriers enter r²SCAN's own bands, they are read just behind the relaxed atoms. The crystals were relaxed once beforehand in VASP's r²SCAN+rVV10, and PET-MAD ranked their faces.", "check_against_measurements": {"summary": "The barriers were compared with published measurements on 249 pairs, whatever face was measured and with a pair's two barriers related by its measured gap, and were 0.45 eV off for electrons and 0.53 for holes (root mean square), with the largest misses on wide gaps. Their differences between two substrates under one metal beat predicting none, though for electrons only narrowly without the gaps of over 5 eV, but those between two metals on one substrate didn't: they were 0.44 eV off against 0.38, though 70% of those measured at 0.2 eV or more had the right sign. The works were compared with those of 62 pairs, mostly from liquid drops on ceramics or glass and then raised by 28% (the median by which the solid metals' calculated surface energies exceed their liquids' measured surface tensions), and were 0.76 J/m² too high on average, most of all on nitrides, SiC and diamond, and their differences were worse than predicting none (1.04 against 0.54 J/m²). The dipole is unchecked. Where two metals' barriers were calculated to differ by 0.65 eV or more, the measured difference was typically a third of that, so a ranking of metals is the calculation's, and may not hold in real contacts. The 25 electron barriers that were calculated at 0.6 eV or less, with 1.5 eV or more for holes, were 0.5 eV too low on average. About a fifth of the library was added after this comparison: most of its magnets, ordered alloys and semimetals, every crystal of over 24 atoms, and those with Pr, Nd or a noble gas. Eleven electron barriers with those metals, seven of them Cr's, were then 0.77 eV off, or 0.43 without Cr on BN, which was 2.2 eV too low. Three more were stopped unfinished.", "properties": {"electron barrier": {"bar": "missed, with an error in a change of substrate of 0.63 eV, against a bar of 0.40 and 1.31 for predicting no change", "least_change_taken_as_resolved": "0.65 eV"}, "hole barrier": {"bar": "missed, with an error in a change of substrate of 0.80 eV, against a bar of 0.40 and 1.71 for predicting no change", "least_change_taken_as_resolved": "0.8 eV"}}, "failed": {"a barrier's change between two metals on one substrate": "an error of 0.44 eV, against a bar of 0.40 and 0.38 for predicting no change", "work of separation": "an error in a change of 1.04 J/m², against a bar of 0.45 and 0.54 for predicting no change"}}, "known_limit": "Against measurements of liquid metals on crystals with a gap, this method's works of separation did worse than predicting no change. They are those of ideal, clean faces, and can be many times the measured ones, above all on diamond, SiC and nitrides.", "no_result": "In the learned potential PET-MAD the two crystals' atoms mix at once, so the search found no abrupt interface.", "run_times": ["HSE06 band edges of a bulk crystal in our DFT code (5 atoms): 11 s on 16 vCPUs (Intel Xeon).", "r²SCAN+rVV10 potentials and edges of a bulk crystal in our DFT code (5 atoms): 4 s on 16 vCPUs (AMD EPYC)."]}